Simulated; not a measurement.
{"property": "how strain changes a point defect's energies", "host": "zinc-blende GaSb", "formula": "GaSb", "defect": "Be on a site of Ga", "symbol": "Be_Ga", "method": "Plane-wave PAW DFT, in a supercell of 256 sites with one k-point away from Γ, Gaussian smearing of 0.01 eV and no symmetry, at 0 K and without vibrations, dispersion or spin–orbit coupling. Each charge starts from its own lowest site, structure and spin, which a search of many sites, rebonded shapes and random moves had found in r²SCAN and HSE06, without strain and with an older build. HSE06 relaxed the atoms to 0.005 eV/Å without strain, and to 0.01 at each strain of the series. DD-r²SCAN and r²SCAN each moved the atoms again, without strain. Each method has its own lattice and elastic constants, and its cutoff's middle is 390 eV in HSE06, 450 eV in DD-r²SCAN and 450 eV in r²SCAN. DD-r²SCAN is a dielectric-dependent global hybrid on r²SCAN, whose 6.5% of exact exchange is the inverse of r²SCAN's optical permittivity. Each relaxed cell was searched for lower electronic states. A strained one starts from the unstrained structure and magnetic order, so another form may come lower under strain. Dipoles come from the stress less the perfect supercell's, averaged over the defect's own symmetry. Charged formation energies have Kumagai and Oba's correction, with r²SCAN's static permittivity and its slope in the strain. Their dipoles take the band edge's own slope, in place of the program's estimated offset.", "known_error": "Against measurements, and as a share of their mean size, HSE06 missed the volumes of 12 dopants in Si, Ge, GaAs and diamond by 20% on average, the pressure shifts of 16 levels in Si, Ge, GaAs and InP by 19%, and the traceless dipoles of 6 defects in Si and diamond by 26%, with every clear sign right. Most of those levels' shifts are largely the band's own. No other host was checked, and so no oxide or nitride.", "definitions": "Strain and stress are positive in tension. The conventional cell's a lies along x and its b in the plane of x and y, and tensors are listed as xx, yy, zz, yz, xz and xy. The elastic dipole is minus the formation energy's slope in the strain, with the atoms' chemical potentials fixed. The relaxation volume is that energy's slope in the pressure, where 1 Å³ is 6.24 meV/GPa. It's the crystal's change of volume at a fixed number of sites. An atom's listed neighbours are only its nearest, and may leave out bonds that are over about a tenth longer. A charged defect's values depend on where its electrons go, and have the Fermi level tied to the valence band's top unless they name the conduction band. Where a strain splits either edge, dipoles and slopes take its mean, while the series takes the highest valence state and the lowest conduction one. Under biaxial strain the crystal is a film on the named plane with a free face, and under uniaxial stress a bar along the named direction with free sides, both by linear elasticity.", "notes": [], "host_crystal": {"space_group": "F-43m", "a_b_c_Å": {"HSE06": [6.141, 6.141, 6.141], "DD-r²SCAN": [6.122, 6.122, 6.122], "r²SCAN": [6.132, 6.132, 6.132]}, "volume_per_atom_Å3": {"HSE06": 28.94, "DD-r²SCAN": 28.68, "r²SCAN": 28.82}, "bulk_modulus_GPa": {"HSE06": 54, "DD-r²SCAN": 55, "r²SCAN": 54}, "elastic_constants_in_HSE06_GPa": {"C11": 87, "C12": 37, "C44": 44}, "band_gap_eV": {"HSE06": 0.73, "DD-r²SCAN": 0.73, "r²SCAN": 0.42}, "gap_under_pressure_meV_per_GPa": {"HSE06": 153.1, "DD-r²SCAN": 145.1, "r²SCAN": 141.1}, "dipole_to_add_per_unit_charge_for_the_conduction_band_in_HSE06_eV": [8.2, 8.2, 8.2, 0.0, 0.0, 0.0]}, "states": [{"charge": -1, "net_spin_μB": 0, "structure_in_HSE06": {"point_group_within_0.04_Å": "-43m", "in_words": "One Be has 4 Sb at 2.48 Å, and lies on a site of Ga, which in the perfect crystal has 4 neighbours at a mean 2.66 Å.", "nearest_atoms_Å": ["Be 0.00 0.00 0.00", "Sb -1.43 1.43 1.43", "Sb -1.43 -1.43 -1.43", "Sb 1.43 1.43 -1.43", "Sb 1.43 -1.43 1.43"]}, "Bader_charges_and_volumes_in_HSE06": "Be +1.44 e and 3.8 Å³; the perfect host's Ga +0.44 e and 20.6 Å³; the perfect host's Sb -0.44 e and 37.3 Å³", "elastic_dipole_eV": {"HSE06": [-5.6, -5.6, -5.6, 0.0, 0.0, 0.0], "DD-r²SCAN": [-5.4, -5.4, -5.4, 0.0, 0.0, 0.0], "r²SCAN": [-5.4, -5.4, -5.4, 0.0, 0.0, 0.0]}, "relaxation_volume_Å3": {"HSE06": -16.6, "DD-r²SCAN": -15.7, "r²SCAN": -16.1}, "relaxation_volume_with_the_Fermi_level_at_the_conduction_band_Å3": {"HSE06": -41.2, "DD-r²SCAN": -38.9, "r²SCAN": -38.7}, "slopes_of_the_formation_energy": {"meV_per_%_of_biaxial_strain": {"(0 0 1)": {"HSE06": 64, "DD-r²SCAN": 62, "r²SCAN": 62}}, "meV_per_%_of_strain_under_uniaxial_stress": {"[1 1 0]": {"HSE06": 31, "DD-r²SCAN": 30, "r²SCAN": 30}}}}], "agreement_of_the_methods": "Each of the defect's volumes and slopes has 3 methods. Of the 4 that aren't close to zero, they agree on every sign, and their range is a median 5% of the largest size.", "series_in_HSE06": {"hydrostatic_pressure": {"volume_change_%": [-1.5, 0.0, 1.5], "pressure_GPa": [0.83, 0.0, -0.77], "band_gap_eV": [0.858, 0.734, 0.612], "charge_-1": {"change_in_formation_energy_meV": [-87, 0, 81], "mean_distance_from_Be_to_its_4_nearest_Sb_Å": [2.463, 2.478, 2.494]}}, "biaxial_strain_on_(0 0 1)": {"strain_%": [-2.0, -1.0, 0.0, 1.0, 2.0], "stress_GPa": [-2.0, -0.96, 0.0, 0.9, 1.73], "volume_change_per_unit_strain": 1.16, "band_gap_eV": [0.836, 0.788, 0.734, 0.565, 0.399], "rise_of_the_valence_top_beyond_its_mean_slope_meV": [84, 40, 0, 73, 143], "what_spin–orbit_coupling_would_add_to_that_rise_meV": [4, 1, 0, -33, -59], "charge_-1": {"change_in_formation_energy_meV": [-217, -106, 0, -10, -18], "mean_distance_from_Be_to_its_4_nearest_Sb_Å": [2.455, 2.466, 2.478, 2.49, 2.503]}}, "uniaxial_stress_along_[1 1 0]": {"strain_%": [-1.0, 0.0, 1.0], "stress_GPa": [-0.93, 0.0, 0.88], "volume_change_per_unit_strain": 0.56, "band_gap_eV": [0.717, 0.734, 0.653], "rise_of_the_valence_top_beyond_its_mean_slope_meV": [61, 0, 34], "what_spin–orbit_coupling_would_add_to_that_rise_meV": [-27, 0, -6], "charge_-1": {"change_in_formation_energy_meV": [-93, 0, -3], "mean_distance_from_Be_to_its_4_nearest_Sb_Å": [2.472, 2.478, 2.484]}}}, "run_times": ["HSE06 relaxation and search for lower states of the perfect supercell, in the DFT code (256 atoms): 101 s on one H100.", "HSE06 relaxation and search for lower states, in the DFT code (256 atoms): 104 s on one H100.", "HSE06 relaxations and searches for lower states under strain of the perfect supercell, in the DFT code, 3 runs (256 atoms): 193 to 376 s each on one H100.", "HSE06 relaxations and searches for lower states under strain, in the DFT code (256 atoms): 779 s on one H100.", "DD-r²SCAN relaxation and search for lower states of the perfect supercell, in the DFT code (256 atoms): 137 s on one H100.", "DD-r²SCAN relaxation and search for lower states, in the DFT code (256 atoms): 143 s on one H100.", "r²SCAN relaxation and search for lower states of the perfect supercell, in the DFT code (256 atoms): 336 s on 32 vCPUs (Intel Xeon).", "r²SCAN relaxation and search for lower states, in the DFT code (256 atoms): 669 s on 32 vCPUs (Intel Xeon 6975P-C)."]}